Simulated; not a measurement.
{"property": "segregation of a dopant, solute or vacancy to a planar fault", "host": "Cu", "host_structure": "fcc", "fault": "extrinsic stacking fault on (1 1 1)", "guest": "interstitial B", "series": ["Interstitials at the extrinsic stacking fault on (1 1 1) in fcc Cu"], "definition": "A segregation energy is that of the cell with the guest at a site, less that with it at the reference, 13.4 Å from the fault's middle. A negative one means that the fault binds the guest.", "method": "r²SCAN, with plane waves and PAW, in a fixed periodic cell of 156 sites, in which the faults lie 27 Å apart and the guest 8.8 Å from its images. The learned potential PET-MAD, which knows no charge, relaxed 12 starts, in the empty spheres near the fault and far from it. r²SCAN relaxed every atom from 3 starts, among them the potential's lowest forms, keeping each start's symmetry. The plane waves faded out smoothly about a cutoff of 450 eV, with Gaussian smearing of 0.2 eV, and energies are taken to zero width. It was relaxed on 4×4×1 k-points, and its energy is on 7×7×2. The DFT code's search for lower electronic states ran on each final structure, on the coarser mesh, and included magnetic ones. PBEsol and RPBE repeated the main sites as single points on r²SCAN's structures, at 360 and 360 eV. The structures were scaled by 0.997 for PBEsol and 1.027 for RPBE, which brings the pure host to that functional's own volume. There is no spin–orbit coupling, and no vibration or temperature. Neighbours are listed out to 3.08 Å, or to 1.22 times the nearest one's distance if that is more.", "known_errors": "These segregation energies haven't been checked against measurements. Wider or longer cells, or denser k-meshes, moved the energies of ten substitutional solutes in nonmagnetic elemental metals by 0.005 eV (5%) on average, and at most by 0.02. Larger cells weren't tried in compounds. A search with three times the starts and no symmetry changed one of 13 cases drawn at random, none of them an interstitial, by over 0.01 eV. That was Ni in TiN, by 0.06, which can leave its site in several directions. A metal's expansion is an estimate, corrected by the finer mesh's stress and a guessed stiffness, and can differ by 0.05 Å from its relaxed structure's.", "segregation_energy_on_the_lowest_site_found_in_the_fault's_own_layers_eV": {"r2SCAN": -0.086, "PBEsol": -0.092, "RPBE": -0.065}, "agreement": "The methods agree on the sign. They span 0.027, or 33% of their mean size.", "sites": [{"height_ang": 1.02, "segregation_energy_eV": {"r2SCAN": -0.086, "PBEsol": -0.092, "RPBE": -0.065}, "r2SCAN": {"neighbours_ang": "3 Cu at 1.937, 3 Cu at 1.945", "bader_charge_e": -0.25, "segregation_on_the_coarser_mesh_eV": -0.073}}, {"height_ang": -3.11, "segregation_energy_eV": {"r2SCAN": -0.085}, "r2SCAN": {"neighbours_ang": "3 Cu at 1.938, 3 Cu at 1.945", "bader_charge_e": -0.25, "segregation_on_the_coarser_mesh_eV": -0.053}}, {"height_ang": -13.42, "role": "the reference", "stands_at_eV": 0.0, "r2SCAN": {"neighbours_ang": "6 Cu at 1.941", "bader_charge_e": -0.25}}], "relaxation_volume_at_the_reference_from_the_cell's_pressure_r2SCAN_ang3": 10.3, "clean_fault_r2SCAN": {"energy_mJ_per_m2": 52.7, "expansion_along_the_normal_ang": 0.01, "volume_for_each_site_ang3": 11.43}, "perfect_crystal_r2SCAN": {"space_group": "Fm-3m (225)", "unstrained_cell_to_which_the_indices_refer": {"a_ang": 3.576, "b_ang": 3.576, "c_ang": 3.576, "alpha": 90.0, "beta": 90.0, "gamma": 90.0}, "bulk_modulus_at_fixed_shape_and_sites_GPa": 162}, "structures_r2SCAN": {"about": "The atoms are those nearest the guest, in Å from it, with z along the fault's normal.", "cell_ang": [[7.585, -4.379, 0.0], [0.0, 8.759, 0.0], [0.0, 0.0, 26.848]], "at_a_height_of_1.02_ang": ["B 0.000 0.000 0.000", "Cu 1.365 0.788 -1.127", "Cu 0.000 -1.576 -1.127", "Cu -1.365 0.788 -1.127", "Cu -1.351 -0.780 1.162", "Cu 0.000 1.560 1.162", "Cu 1.351 -0.780 1.162", "Cu -2.527 -1.459 -1.026", "Cu 2.527 -1.459 -1.026", "Cu 0.000 2.918 -1.026", "Cu 2.530 1.461 1.047", "Cu 0.000 -2.921 1.047", "Cu -2.530 1.461 1.047", "Cu 0.000 0.000 -3.130", "Cu 1.268 0.732 3.172", "Cu 0.000 -1.464 3.172", "Cu -1.268 0.732 3.172", "Cu 1.272 -3.677 -1.035", "Cu -2.548 2.940 -1.035", "Cu -1.268 3.674 1.058", "Cu 2.548 -2.935 1.058", "Cu 1.265 2.214 -3.137", "Cu 2.549 -0.011 -3.137", "Cu -1.285 -2.202 -3.137", "Cu 1.285 -2.202 -3.137", "Cu -2.549 -0.011 -3.137", "Cu -1.265 2.214 -3.137", "Cu -2.563 -1.480 3.167", "Cu 2.563 -1.480 3.167", "Cu 0.000 2.959 3.167"], "at_the_reference": ["B 0.000 0.000 0.000", "Cu -1.362 -0.786 -1.138", "Cu -1.362 0.786 1.138", "Cu 0.000 1.572 -1.138", "Cu 0.000 -1.572 1.138", "Cu 1.362 -0.786 -1.138", "Cu 1.362 0.786 1.138", "Cu -2.530 -1.461 1.041", "Cu 2.530 1.461 -1.041", "Cu 2.530 -1.461 1.041", "Cu 0.000 -2.922 -1.041", "Cu 0.000 2.922 1.041", "Cu -2.530 1.461 -1.041", "Cu 0.000 0.000 3.144", "Cu 0.000 0.000 -3.144", "Cu -2.546 2.938 1.044", "Cu -1.272 3.674 -1.044", "Cu 1.272 -3.674 1.044", "Cu 2.546 -2.938 -1.044", "Cu 1.264 2.213 3.146", "Cu 1.284 2.201 -3.146", "Cu 2.548 -0.011 3.146", "Cu 2.548 0.011 -3.146", "Cu -1.284 -2.201 3.146", "Cu -1.264 -2.213 -3.146", "Cu 1.284 -2.201 3.146", "Cu 1.264 -2.213 -3.146", "Cu -2.548 -0.011 3.146", "Cu -2.548 0.011 -3.146", "Cu -1.264 2.213 3.146"]}, "run_times": ["r²SCAN relaxation of the perfect crystal, in the DFT code (1 atoms): 12 s on 8 vCPUs (AMD EPYC).", "r²SCAN relaxation of a fault, with single points of it and of the perfect crystal, in the DFT code (13 atoms): 270 s on 16 vCPUs (AMD EPYC).", "a search of a guest's sites and forms on the learned potential PET-MAD (156 atoms): 112 s on 16 vCPUs (AMD EPYC).", "r²SCAN runs of the wide cell without a guest, in the DFT code, 2 runs (156 atoms): 173 to 492 s each on 16 vCPUs (AMD EPYC 9755, Intel Xeon).", "r²SCAN relaxation and single point of a guest at one site, in the DFT code, 3 runs (157 atoms): 1,230 to 1,957 s each on 16 vCPUs (AMD EPYC, AMD EPYC 9755, Intel Xeon).", "PBEsol search for the perfect crystal's volume, in the DFT code (1 atoms): 4 s on 8 vCPUs (AMD EPYC).", "PBEsol single points on r²SCAN's structures, in the DFT code, 2 runs (157 atoms): 422 to 787 s each on 16 vCPUs (Intel Xeon).", "RPBE search for the perfect crystal's volume, in the DFT code (1 atoms): 6 s on 8 vCPUs (AMD EPYC).", "RPBE single points on r²SCAN's structures, in the DFT code, 2 runs (157 atoms): 426 to 464 s each on 16 vCPUs (AMD EPYC, Intel Xeon 6975P-C)."]}